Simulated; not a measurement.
{"formula": "HfZr3Au2", "space_group": "P4mm", "property": "plasma frequency and Fermi velocity", "method": {"name": "r²SCAN", "program": "The DFT code and BoltzTraP2 26.3.1", "known_error": "In our tests on 28 metals, its plasma frequencies missed the measured ones by 13% in the median and were mostly too high, most of all in the magnets Fe and FeSn, at 1.7 and 2.6 times the measured."}, "notes": ["BoltzTraP2 interpolated the bands from 396 irreducible k-points. The sums over the Fermi surface are at 300 K, without spin–orbit coupling. The plasma frequency is Drude's, unscreened. All electrons are taken to have one mean free path λ, which isn't calculated. Correlations that make electrons heavier are left out."], "structure": {"cell": {"a": 3.279, "c": 11.694}, "sites": [["Hf", "1a", 0, 0, 0], ["Zr", "1a", 0, 0, 0.3188], ["Zr", "1b", 0.5, 0.5, 0.5006], ["Zr", "1b", 0.5, 0.5, 0.8231], ["Au", "1a", 0, 0, 0.6601], ["Au", "1b", 0.5, 0.5, 0.1507]], "relaxed_in": "r²SCAN", "starting_structure": "a guess, made by putting other elements into another crystal's structure, and relaxing or resizing it with learned potentials"}, "values": {"plasma_frequency_eV": 3.56, "rms_fermi_velocity_1e5_m_per_s": 5.03, "resistivity_times_mean_free_path_1e-16_ohm_m2": 21.1, "lowest_plasma_frequency_eV": 3.21, "highest_plasma_frequency_eV": 3.72, "resistivity_times_mean_free_path_along_best_axis_1e-16_ohm_m2": 19.4, "resistivity_times_mean_free_path_along_worst_axis_1e-16_ohm_m2": 25.7}, "ground_state": {"method": "r²SCAN", "program": "dft", "energy_above_hull_meV_per_atom": 1, "magnetic_order": "none"}, "notes_on_the_results": {"notes": ["The plasma frequency is 3.72 eV in the ab plane and 3.21 along c, with a root mean square of 3.56. On their own k-mesh, these sums have 0.40 states per eV and atom at the Fermi level.", "The resistivity times λ is 19.4 × 10⁻¹⁶ Ω m² in the ab plane and 25.7 along c, with a harmonic mean of 21.1."]}, "run_times": {"this_property": ["r²SCAN single point with band energies, 2 runs (6 atoms, 392 k-points): 34 s (bands at 72 k-points) and 36 s (bands at 164 k-points) on 4 vCPUs (AMD EPYC).", "r²SCAN single point with band energies, 3 runs (6 atoms, 392 k-points): from 14 s (bands at 320 k-points) to 20 s (bands at 396 k-points) on 16 vCPUs (AMD EPYC), summing to 51 s.", "BoltzTraP2, band interpolation and Boltzmann transport, 3 runs (6 atoms, 5 bands): from 4 s (72 irreducible k-points) to 5 s (396 irreducible k-points) on 4 vCPUs (Intel Xeon), summing to 13 s.", "Together these used 19 vCPU-minutes."]}}